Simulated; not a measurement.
{"formula": "SnCO3", "space_group": "Pnma", "property": "Bader charges", "method": {"name": "r²SCAN+rVV10, with Bader's analysis of the density", "program": "our DFT code", "known_error": "In our tests on over 100 crystals, our DFT code's and VASP's mean charges of an element differed by 0.01 e in the median, and by about 0.3 e at most, in perchlorates, where our DFT code's match a calculation with all the electrons."}, "notes": ["A Bader charge is not an oxidation state: in a salt it's usually smaller, and in an alloy it also counts how the atoms share the space.", "Our own script averages the atoms' charges, and gives any maximum of the density on a bond between two like atoms of a non-metal or metalloid to those atoms.", "The values leave out spin–orbit coupling.", "The remaining notes are on the crystal's structure and ground state.", "The gap in r²SCAN+rVV10 is typically 20 to 30% too narrow, by our tests."], "caution": "The crystal's structure or ground state is in some doubt; see the notes after the results.", "structure": {"cell": {"a": 5.903, "b": 5.136, "c": 9.011}, "sites": [["Sn", "4c", 0.2492, 0.25, 0.0744], ["C", "4c", 0.3915, 0.25, 0.6705], ["O", "4c", 0.3975, 0.25, 0.5255], ["O", "8d", 0.116, 0.5322, 0.2392]], "relaxed_in": "r²SCAN+rVV10", "starting_structure": "a guess, made by putting other elements into another crystal's structure, and relaxing or resizing it with learned potentials"}, "values": {"mean_charges_e": {"Sn": 1.51, "C": 2.33, "O": -1.28}, "mean_basin_volumes_Å3": {"Sn": 22.3, "C": 3.1, "O": 14.3}}, "ground_state": {"method": "r²SCAN+rVV10", "program": "our DFT code", "energy_above_hull_meV_per_atom": 174, "magnetic_order": "none"}, "notes_on_the_results": {"notes": ["The remaining notes are on the crystal's structure and ground state.", "Learned potentials relaxed some other structures of this formula and put them higher, and DFT didn't calculate them, so one may still be lower."]}, "run_times": {"this_property": ["Our DFT code, r²SCAN+rVV10 single point with Bader charges (20 atoms, 150 k-points): 14 s on 16 vCPUs (AMD EPYC)."]}}